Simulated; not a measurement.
{"property": "energy of slip along a plane", "host": "SiC", "host_structure": "zinc-blende", "slip": "slip by 1/2[1 -1 0] on (1 1 1), in the shuffle set", "condition": "10×10²⁰ free holes per cm³", "series": ["The slip by 1/2[1 -1 0] on (1 1 1), in the shuffle set in zinc-blende SiC, by free carriers"], "definition": "It's the generalised stacking-fault energy: the excess over the perfect crystal, for each unit of area, as the crystal above a plane slips on that below. Its highest value is the unstable fault energy, and isn't a dislocation's Peierls barrier. On the straight path the atoms and the cell relax only along the normal. Its second half mirrors its first. On the free path they also relax sideways, at right angles to the vector. No atom relaxes along the vector, and the plane keeps its smallest cell, so a lower route may exist. The carriers have a uniform background of opposite charge in place of dopants, in the neutral crystal's lattice. The smearing weakens their binding, and a deep level can draw only on the carriers of this short cell.", "method": "r²SCAN, with plane waves and PAW, in a leaning periodic cell of 18 atoms with no vacuum, and one slip plane in its 23 Å. The learned potential PET-MAD mapped 121 shifts, up to 1.1 Å to either side of the straight path, in the unstrained neutral crystal. Its lowest route gave the free path's starts. The plane waves faded out smoothly about a cutoff of 390 eV, with Gaussian smearing of 0.1 eV, and energies are taken to zero width. It was relaxed on 12×12×1 (generalised) k-points, and its energy is on 26×26×2 (generalised). The DFT code's search for lower electronic states ran on each final structure, and included magnetic ones. HSE06, PBEsol and LDA repeated the highest points as single points on r²SCAN's structures, at 390, 390 and 390 eV. The structures were scaled by 1.000 for PBEsol and 0.994 for LDA, which brings the pure host to that functional's own volume. HSE06 took the coarser mesh, and its energies add r²SCAN's change from that to the finer one. There is no spin–orbit coupling, and no vibration or temperature. Neighbours are listed out to 2.30 Å, or to 1.22 times the nearest one's distance if that is more.", "known_errors": "The energy of slip hasn't been checked against measurements. Cells half as long again moved six curves' tops by 0.3% on average. A search on a wider grid, with about four times the points, found no lower unbroken path for any of 20 curves drawn at random. The effect of strain or of carriers hasn't been checked against measurements.", "geometry_r2SCAN": {"vector_in_the_printed_cells_ang": [1.54, -2.668, 0.0], "its_length_ang": 3.08, "gap_between_the_atomic_planes_ang": 1.886}, "straight_path": {"highest_energy_mJ_per_m2": {"r2SCAN": 4064, "HSE06": 4103, "PBEsol": 3634, "LDA": 3755}, "agreement": "The methods agree on the sign. They span 469, or 12% of their mean size.", "its_share_of_the_vector": 0.5, "steepest_slope_r2SCAN_GPa": 43.35, "curve_r2SCAN": {"share_of_the_vector": [0.083, 0.167, 0.25, 0.333, 0.417, 0.5], "energy_mJ_per_m2": [205, 807, 1749, 2845, 3733, 4064], "restoring_stress_GPa": [15.91, 30.8, 41.58, 41.42, 25.21, 0.0], "expansion_along_the_normal_ang": [0.0, 0.0, 0.0, 0.02, 0.05, 0.06], "shortest_distance_across_the_plane_ang": ["Si–C 1.90", "Si–C 1.94", "Si–C 2.02", "Si–C 2.14", "Si–C 2.31", "Si–C 2.48"]}, "at_the_highest_point_r2SCAN": {"on_the_coarser_mesh_mJ_per_m2": 4082, "nearest_inequivalent_atoms": [{"element": "Si", "height_ang": -3.53, "neighbours_ang": "3 C at 1.880, 1 C at 1.907", "bader_charge_e": 2.88}, {"element": "C", "height_ang": -1.62, "neighbours_ang": "3 Si at 1.894, 1 Si at 1.907", "bader_charge_e": -2.8}, {"element": "Si", "height_ang": -0.97, "neighbours_ang": "3 C at 1.894", "bader_charge_e": 2.59}, {"element": "C", "height_ang": 0.97, "neighbours_ang": "3 Si at 1.884", "bader_charge_e": -2.6}, {"element": "Si", "height_ang": 1.59, "neighbours_ang": "3 C at 1.884, 1 C at 1.894", "bader_charge_e": 2.87}, {"element": "C", "height_ang": 3.49, "neighbours_ang": "3 Si at 1.885, 1 Si at 1.894", "bader_charge_e": -2.85}], "cell_ang": [[3.08, 0.0, 0.0], [1.54, 2.668, 0.0], [-0.77, 1.334, 22.702]], "atoms_ang": ["C 1.540 2.668 0.905", "Si 1.540 0.889 1.527", "C 1.540 0.889 3.420", "Si 3.080 1.779 4.037", "C 3.080 1.779 5.935", "Si 1.540 2.668 6.545", "C 1.540 2.668 8.453", "Si 1.540 0.889 9.104", "C 0.770 2.223 11.042", "Si 2.310 3.112 11.664", "C 2.310 3.112 13.558", "Si 2.310 1.334 14.182", "C 2.310 1.334 16.066", "Si 0.770 2.223 16.695", "C 0.770 2.223 18.579", "Si 2.310 3.112 19.208", "C 2.310 3.112 21.092", "Si 2.310 1.334 21.719"]}}, "free_path": {"highest_energy_mJ_per_m2": {"r2SCAN": 3723, "HSE06": 3720, "PBEsol": 3268, "LDA": 3377}, "agreement": "The methods agree on the sign. They span 455, or 13% of their mean size.", "its_share_of_the_vector": 0.5, "curve_r2SCAN": {"share_of_the_vector": [0.083, 0.167, 0.25, 0.333, 0.417, 0.5, 0.583, 0.667, 0.75, 0.833, 0.917], "energy_mJ_per_m2": [204, 793, 1686, 2684, 3451, 3723, 3451, 2684, 1686, 793, 204], "restoring_stress_GPa": [15.76, 29.74, 38.68, 36.8, 21.12, 0.0, -21.12, -36.8, -38.68, -29.74, -15.76], "expansion_along_the_normal_ang": [0.0, 0.0, -0.01, -0.01, 0.0, 0.01, 0.0, -0.01, -0.01, 0.0, 0.0], "move_to_the_side_ang": [-0.02, -0.06, -0.14, -0.24, -0.36, -0.41, -0.36, -0.24, -0.14, -0.06, -0.02], "shortest_distance_across_the_plane_ang": ["Si–C 1.90", "Si–C 1.94", "Si–C 2.01", "Si–C 2.12", "Si–C 2.28", "Si–C 2.45", "Si–C 2.28", "Si–C 2.12", "Si–C 2.01", "Si–C 1.94", "Si–C 1.90"]}, "at_the_highest_point_r2SCAN": {"on_the_coarser_mesh_mJ_per_m2": 3743, "nearest_inequivalent_atoms": [{"element": "Si", "height_ang": -3.48, "neighbours_ang": "3 C at 1.881, 1 C at 1.902", "bader_charge_e": 2.88}, {"element": "C", "height_ang": -1.58, "neighbours_ang": "1 Si at 1.857, 1 Si at 1.902, 2 Si at 1.909", "bader_charge_e": -2.81}, {"element": "Si", "height_ang": -0.94, "neighbours_ang": "1 C at 1.857, 2 C at 1.909", "bader_charge_e": 2.63}, {"element": "C", "height_ang": 0.94, "neighbours_ang": "1 Si at 1.871, 2 Si at 1.897", "bader_charge_e": -2.63}, {"element": "Si", "height_ang": 1.57, "neighbours_ang": "1 C at 1.871, 1 C at 1.891, 2 C at 1.897", "bader_charge_e": 2.87}, {"element": "C", "height_ang": 3.46, "neighbours_ang": "3 Si at 1.885, 1 Si at 1.891", "bader_charge_e": -2.86}], "cell_ang": [[3.08, 0.0, 0.0], [1.54, 2.668, 0.0], [-1.129, 1.127, 22.643]], "atoms_ang": ["C 1.539 2.667 0.938", "Si 1.539 0.889 1.562", "C 1.538 0.888 3.453", "Si 3.078 1.777 4.071", "C 3.081 1.779 5.967", "Si 1.541 2.668 6.581", "C 1.502 2.646 8.483", "Si 1.471 0.849 9.127", "C 0.410 2.015 11.004", "Si 1.935 2.895 11.639", "C 1.954 2.907 13.530", "Si 1.953 1.128 14.155", "C 1.953 1.128 16.039", "Si 0.413 2.017 16.668", "C 0.412 2.016 18.551", "Si 1.952 2.905 19.181", "C 1.951 2.905 21.065", "Si 1.951 1.127 21.693"]}}, "perfect_crystal_r2SCAN": {"space_group": "F-43m (216)", "unstrained_cell_to_which_the_indices_refer": {"a_ang": 4.356, "b_ang": 4.356, "c_ang": 4.356, "alpha": 90.0, "beta": 90.0, "gamma": 90.0}, "bulk_modulus_at_fixed_shape_and_sites_GPa": 227, "unstrained_gap_eV": 1.72, "atoms": [{"element": "C", "neighbours_ang": "4 Si at 1.886", "bader_charge_e": -2.87}, {"element": "Si", "neighbours_ang": "4 C at 1.886", "bader_charge_e": 2.89}]}, "run_times": ["r²SCAN relaxation of the perfect crystal, in the DFT code (2 atoms): 8 s on 8 vCPUs (AMD EPYC).", "a search of paths of slip on the learned potential PET-MAD (10 atoms): 26 s on 16 vCPUs (Intel Xeon).", "r²SCAN single points of the perfect crystal, in the DFT code (18 atoms): 45 s on 8 vCPUs (AMD EPYC).", "r²SCAN relaxations and single points along a slip, in the DFT code, 3 runs (18 atoms): 74 to 1,559 s each on 16 vCPUs (AMD EPYC, Intel Xeon 6975P-C).", "HSE06 single points on r²SCAN's structures, in the DFT code (18 atoms): 821 s on 16 vCPUs (Intel Xeon).", "PBEsol search for the perfect crystal's volume, in the DFT code (2 atoms): 3 s on 8 vCPUs (AMD EPYC).", "PBEsol single points on r²SCAN's structures, in the DFT code (18 atoms): 133 s on 16 vCPUs (Intel Xeon 6975P-C).", "LDA search for the perfect crystal's volume, in the DFT code (2 atoms): 4 s on 8 vCPUs (AMD EPYC).", "LDA single points on r²SCAN's structures, in the DFT code (18 atoms): 122 s on 16 vCPUs (Intel Xeon)."]}